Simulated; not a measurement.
{"property": "local vibrational modes of a defect", "host": "α-quartz SiO₂", "formula": "SiO2", "defect": "Al on a site of Si paired with Ga on a site of Si", "symbol": "Al_Si–Ga_Si", "charge": "-1", "space_group_of_the_host": "P3_221", "series": ["Local modes of Al on a site of Si paired with another defect, in α-quartz SiO₂", "Local modes of Al_Si–Ga_Si in α-quartz SiO₂, by charge", "Local modes of Al_Si–Ga_Si(-1) across hosts"], "method": "Every value is calculated by DFT, and not measured, in the plane-wave PAW program VASP 6.6.1, and is in the meta-GGA r²SCAN unless it's under another method's name. The cell has 72 sites, on the lattice of r²SCAN in our DFT code, with one mean-value k-point, a cutoff of 500 eV and the PAW files Al, Ga_d_GW, O_GW_new and Si. Its charge has a uniform background, and its forces no correction for that. Each run began with a rough one in PBEsol, from neutral atoms, whose mismatch in charge can set off a BRMIX warning there. The form and spin that it starts from were the lowest at this charge in HSE06, in a search of many sites, shapes and spins in our DFT code, on an earlier build, in which this charge is stable for some Fermi levels. That leaves out states whose carrier spreads into the host's bands. Such a search misses a lower form in about 4% of cases. r²SCAN relaxed that start, and moved the light atom (Al#1) by ±0.02 Å along three axes. The other force constants began as the perfect supercell's in r²SCAN, with guessed springs for new bonds. Those that a local mode needs were then calculated, by further moves along it, until at least 95% of it lay along calculated moves. That analysis is by our own code. To compare methods, the screened hybrid HSE06 and the GGAs PBEsol and RPBE were each set to relax the defect in that cell, and to move one light atom there along its stiffest axis. All keep that one lattice. Each method's own would change its values. There is no dispersion term, spin–orbit coupling, temperature or zero-point expansion of the lattice.", "lab_check": "For modes of heavier atoms, r²SCAN passed a check against 45 measured lines in semiconductors, with none in an oxide. It found no mode for one. Its harmonic values of the rest were 2.0% off on average and 9% at worst, and its changes between defects in one host were 8% off, with the right sign in 269 of the 270 that were over 3%. HSE06 was about 2% off, and PBEsol and RPBE 3 to 4% too low. Over both H and heavier atoms, 45 isotope shifts were 4.6% off. Most of the measured lines were read in abstracts, reviews and tables, and no mode in a gap of the host's bands was among them.", "known_error": "In 95 defects in oxides, nitrides and other crystals with wide gaps, a cell of about twice this size changed local modes by 0.5% on average and 2.6% at most, but for one that relaxed otherwise. A 2×2×2 k-mesh changed those of about 120 defects by 0.2% on average and 3% at most. Harder PAW files at 950 eV changed 115 defects' modes by 0.5% on average and 7% at most. Moving every atom changed three defects' by at most 0.2%. A mode near a band's edge can count as local in one cell and not in another, and one can be missed if it's weakly localised, above all in a gap, or if it lies mostly on a displaced neighbour. Under 1,000 cm⁻¹ HSE06's values, which come from its forces, are now and then rough. ", "definitions": "A local mode here lies outside the perfect crystal's phonon bands (over 1% above their top, or in a gap and 2.5% clear of them), and has at least 30% of its kinetic energy on the light atoms and their neighbours. The defect's other atoms may have modes of their own, which are given apart, and only where they were calculated and lie over 2% above the bands. The point group is that of the atoms within about 3 Å of the defect, to 0.05 Å. Modes that it makes degenerate are given as one, at their mean, since the cell's shape and its k-points can split them, and can lower the point group too. Wavenumbers are harmonic unless they're called anharmonic, and are for each element's commonest isotope. Whether a mode shows in infrared absorption or Raman scattering isn't calculated. A light atom's force constants and own wavenumbers are with every other atom held, along its three principal axes, and aren't lines of a spectrum. Its quartiles are those of the wavenumbers among which its kinetic energy along that axis is shared once all atoms move. Inside the host's bands these are rough, since they rest mostly on the perfect crystal's force constants, and are no sharp lines. A small v is a vacancy.", "structure_in_r²SCAN": {"shape": "One Al lies on a 4-fold site of Si, with 4 O at 1.71 to 1.81 Å. One Ga lies on a 4-fold site of Si, with 4 O at 1.79 to 1.88 Å. Those two atoms are 3.34 Å apart.", "point_group": "C1", "atoms_Å": {"Al#1": "0.000 0.000 0.000", "O#2": "-0.730 -1.447 0.529", "O#3": "1.527 -0.205 -0.741", "O#4": "-0.085 1.226 1.198", "O#5": "-0.901 0.786 -1.356", "Ga#6": "-2.651 0.468 -1.978"}, "largest_force_left_eV/Å": 0.009}, "electrons_in_r²SCAN": {"net_spin_μB": 1, "moments_in_the_atoms'_spheres_μB": {"O#3": 0.05, "O#4": 0.07, "O#5": 0.69}, "least_gap_within_one_spin_at_the_k_point_eV": 0.98, "energies_of_other_net_spins_above_it_unrelaxed_eV": {"3 μB": 6.74}}, "top_of_the_host's_phonon_bands_in_r²SCAN": "1226 cm⁻¹, from the force constants of a perfect cell of 144 sites. Those lack the long-range field of the longest longitudinal optical waves, which may lie higher, or in a gap. Without that field a gap among the optical bands can also close, and a mode in it then isn't listed.", "local_modes": "In r²SCAN none was found about Al#1, whose motion is shared among the host's own modes, or only weakly localised.", "light_atoms_in_r²SCAN": [{"atom": "Al#1", "neighbours_Å": {"O#2": 1.705, "O#3": 1.709, "O#4": 1.716, "O#5": 1.808}, "principal_axes": [{"axis": "0.66 0.60 -0.45", "force_constant_eV/Å²": 37.8, "own_wavenumber_cm⁻¹": 618, "quartiles_cm⁻¹": [280, 590, 750]}, {"axis": "-0.32 0.77 0.55", "force_constant_eV/Å²": 32.0, "own_wavenumber_cm⁻¹": 568, "quartiles_cm⁻¹": [200, 530, 720]}, {"axis": "-0.67 0.22 -0.71", "force_constant_eV/Å²": 18.2, "own_wavenumber_cm⁻¹": 429, "quartiles_cm⁻¹": [240, 340, 510]}]}], "own_wavenumber_of_Al#1_along_its_stiffest_axis": {"by_method_cm⁻¹": {"r²SCAN": 618, "HSE06": 625, "PBEsol": 573, "RPBE": 576}, "methods'_range_as_%_of_their_mean": 8.7}, "bonds_by_method_Å": {"mean from Al#1 to O#2, O#3 and O#4": {"r²SCAN": 1.71, "HSE06": 1.703, "PBEsol": 1.727, "RPBE": 1.731}}, "host_crystal": {"primitive_cell_Å": ["4.9192 0.0000 0.0000", "-2.4596 4.2602 0.0000", "0.0000 0.0000 5.4160"], "supercell_matrices": {"72 sites": [[-1, -2, -1], [1, 2, -1], [2, 0, -1]]}}, "run_times": ["r²SCAN relaxation, force constants and local modes, in VASP, in the small cell (72 atoms): 2,586 s on 16 vCPUs (AMD EPYC).", "HSE06 relaxation and displacements, in VASP, in the small cell (72 atoms): 2,629 s on 32 vCPUs (AMD EPYC).", "PBEsol relaxation and displacements, in VASP, in the small cell (72 atoms): 952 s on 16 vCPUs (AMD EPYC).", "RPBE relaxation and displacements, in VASP, in the small cell (72 atoms): 789 s on 16 vCPUs (AMD EPYC).", "r²SCAN single point at another spin, in VASP, in the small cell (72 atoms): 305 s on 16 vCPUs (AMD EPYC)."]}